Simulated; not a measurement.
{"series": "The 180° wall on (11-20), the armchair inversion boundary, in AlN alloyed with Lu, in arrangement 1", "what_changes": "the share of its Al that is replaced", "about": "These values are gathered from the members' own records, and the series may have further members that aren't given here. A pair of members is compared in the methods that have both. The methods disagree on it if two put it in opposite orders, each by more than any stated margin, and it's otherwise too close to tell if one is within that margin. Signs are counted likewise. A percentage is null where the mean size is within the margin. Agreement between methods doesn't show that they're right.", "quantities": [{"quantity": "the wall's energy, in mJ/m²", "methods_and_checks": ["Plane-wave PAW DFT at 0 K in the DFT code. The structures are r²SCAN+rVV10's, and the other methods are single points on those, scaled to their own lattices. No directly measured wall energy was found to check these against."], "members": [{"member": "8.3%", "r²SCAN+rVV10": 260.0, "r²SCAN": 247.0, "PBEsol": 255.0, "LDA": 269.0, "HSE06": 248.0}, {"member": "16.7%", "r²SCAN+rVV10": 267.0, "r²SCAN": 255.0, "PBEsol": 255.0, "LDA": 269.0, "HSE06": 254.0}, {"member": "25.0%", "r²SCAN+rVV10": 265.0, "r²SCAN": 254.0, "PBEsol": 248.0, "LDA": 263.0, "HSE06": 250.0}, {"member": "33.3%", "r²SCAN+rVV10": 235.0, "r²SCAN": 226.0, "PBEsol": 219.0, "LDA": 230.0, "HSE06": 224.0}, {"member": "41.7%", "r²SCAN+rVV10": 194.0, "r²SCAN": 187.0, "PBEsol": 180.0, "LDA": 189.0, "HSE06": 184.0}], "agreement": {"margin": 10.0, "all methods": {"on_each_member's_sign": {"agree": 5, "disagree": 0}, "on_each_pair's_order": {"agree": 7, "disagree": 0, "too_close_to_tell": 3}}, "r²SCAN against r²SCAN+rVV10": {"on_each_member's_sign": {"agree": 5, "disagree": 0}, "on_each_pair's_order": {"agree": 7, "disagree": 0, "too_close_to_tell": 3}, "mean_difference": -10.4, "mean_absolute_difference_as_percent_of_the_mean_size": 4.3, "mean_absolute_difference_in_changes_between_members_as_percent_of_their_mean_size": 8.5}, "PBEsol against r²SCAN+rVV10": {"on_each_member's_sign": {"agree": 5, "disagree": 0}, "on_each_pair's_order": {"agree": 7, "disagree": 0, "too_close_to_tell": 3}, "mean_difference": -12.8, "mean_absolute_difference_as_percent_of_the_mean_size": 5.2, "mean_absolute_difference_in_changes_between_members_as_percent_of_their_mean_size": 15.9}, "LDA against r²SCAN+rVV10": {"on_each_member's_sign": {"agree": 5, "disagree": 0}, "on_each_pair's_order": {"agree": 7, "disagree": 0, "too_close_to_tell": 3}, "mean_difference": -0.2, "mean_absolute_difference_as_percent_of_the_mean_size": 1.9, "mean_absolute_difference_in_changes_between_members_as_percent_of_their_mean_size": 19.9}, "HSE06 against r²SCAN+rVV10": {"on_each_member's_sign": {"agree": 5, "disagree": 0}, "on_each_pair's_order": {"agree": 7, "disagree": 0, "too_close_to_tell": 3}, "mean_difference": -12.2, "mean_absolute_difference_as_percent_of_the_mean_size": 5.0, "mean_absolute_difference_in_changes_between_members_as_percent_of_their_mean_size": 6.8}}}, {"quantity": "the mean barrier to one step of the wall, in mJ/m²", "methods_and_checks": ["Plane-wave PAW DFT at 0 K in the DFT code. The structures are r²SCAN+rVV10's, and the other methods are single points on those, scaled to their own lattices. These barriers are for a periodic cell, and none has been checked against a measurement. In AlN eight defects' effects on one changed by 100% of their mean size, on average, in a cell of twice the area. The wall was held flat, so that all the rows of atoms in one plane reverse together. A wall that moves row by row meets lower barriers."], "members": [{"member": "8.3%", "r²SCAN+rVV10": 279.0, "r²SCAN": 279.0, "PBEsol": 254.0, "LDA": 268.0, "HSE06": 275.0}, {"member": "16.7%", "note": "Band 2 didn't fully converge, and the largest force at its top is 0.03 eV/Å.", "r²SCAN+rVV10": 253.0, "r²SCAN": 254.0, "PBEsol": 229.0, "LDA": 240.0, "HSE06": 252.0}, {"member": "25.0%", "r²SCAN+rVV10": 198.0, "r²SCAN": 198.0, "PBEsol": 179.0, "LDA": 189.0, "HSE06": 195.0}, {"member": "33.3%", "r²SCAN+rVV10": 168.0, "r²SCAN": 168.0, "PBEsol": 152.0, "LDA": 158.0, "HSE06": 169.0}, {"member": "41.7%", "r²SCAN+rVV10": 172.0, "r²SCAN": 173.0, "PBEsol": 153.0, "LDA": 161.0, "HSE06": 173.0}], "agreement": {"margin": 10.0, "all methods": {"on_each_member's_sign": {"agree": 5, "disagree": 0}, "on_each_pair's_order": {"agree": 9, "disagree": 0, "too_close_to_tell": 1}}, "r²SCAN against r²SCAN+rVV10": {"on_each_member's_sign": {"agree": 5, "disagree": 0}, "on_each_pair's_order": {"agree": 9, "disagree": 0, "too_close_to_tell": 1}, "mean_difference": 0.4, "mean_absolute_difference_as_percent_of_the_mean_size": 0.2, "mean_absolute_difference_in_changes_between_members_as_percent_of_their_mean_size": 1.0}, "PBEsol against r²SCAN+rVV10": {"on_each_member's_sign": {"agree": 5, "disagree": 0}, "on_each_pair's_order": {"agree": 9, "disagree": 0, "too_close_to_tell": 1}, "mean_difference": -20.6, "mean_absolute_difference_as_percent_of_the_mean_size": 9.6, "mean_absolute_difference_in_changes_between_members_as_percent_of_their_mean_size": 7.6}, "LDA against r²SCAN+rVV10": {"on_each_member's_sign": {"agree": 5, "disagree": 0}, "on_each_pair's_order": {"agree": 9, "disagree": 0, "too_close_to_tell": 1}, "mean_difference": -10.8, "mean_absolute_difference_as_percent_of_the_mean_size": 5.0, "mean_absolute_difference_in_changes_between_members_as_percent_of_their_mean_size": 3.0}, "HSE06 against r²SCAN+rVV10": {"on_each_member's_sign": {"agree": 5, "disagree": 0}, "on_each_pair's_order": {"agree": 9, "disagree": 0, "too_close_to_tell": 1}, "mean_difference": -1.2, "mean_absolute_difference_as_percent_of_the_mean_size": 0.9, "mean_absolute_difference_in_changes_between_members_as_percent_of_their_mean_size": 4.6}}}]}